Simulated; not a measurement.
{"series": "Defects on a site of In in bixbyite In2O3, at the charge -2", "what_changes": "the guest", "about": "These values are gathered from the members' own records, and the series may have further members that aren't given here. A pair of members is compared in the methods that have both. The methods disagree on it if two put it in opposite orders, each by more than any stated margin, and it's otherwise too close to tell if one is within that margin. Signs are counted likewise. A percentage is null where the mean size is within the margin. Agreement between methods doesn't show that they're right.", "quantities": [{"quantity": "the relaxation volume with the Fermi level tied to the valence band's edge, in Å³", "methods_and_checks": ["Plane-wave PAW DFT, from supercells' stresses, with each method on its own lattice. Against measurements, and as a share of their mean size, HSE06 missed the volumes of 12 dopants in Si, Ge, GaAs and diamond by 20% on average, the pressure shifts of 16 levels in Si, Ge, GaAs and InP by 19%, and the traceless dipoles of 6 defects in Si and diamond by 26%, with every clear sign right. Most of those levels' shifts are largely the band's own. No other host was checked, and so no oxide or nitride."], "members": [{"member": "Li on a site of In", "HSE06": 0.8, "DD-r²SCAN": 0.5, "r²SCAN": -0.2}, {"member": "Na on a site of In", "HSE06": 5.9, "DD-r²SCAN": 5.4, "r²SCAN": 4.9}], "agreement": {"margin": 0.7, "all methods": {"on_each_member's_sign": {"agree": 1, "disagree": 0, "too_close_to_tell": 1}, "on_each_pair's_order": {"agree": 1, "disagree": 0}}, "DD-r²SCAN against HSE06": {"on_each_member's_sign": {"agree": 1, "disagree": 0, "too_close_to_tell": 1}, "on_each_pair's_order": {"agree": 1, "disagree": 0}, "mean_difference": -0.4, "mean_absolute_difference_as_percent_of_the_mean_size": 11.9, "mean_absolute_difference_in_changes_between_members_as_percent_of_their_mean_size": 3.9}, "r²SCAN against HSE06": {"on_each_member's_sign": {"agree": 1, "disagree": 0, "too_close_to_tell": 1}, "on_each_pair's_order": {"agree": 1, "disagree": 0}, "mean_difference": -1.0, "mean_absolute_difference_as_percent_of_the_mean_size": 29.9, "mean_absolute_difference_in_changes_between_members_as_percent_of_their_mean_size": 0.0}}}]}